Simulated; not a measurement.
{"formula": "Sc2Ir5Sb", "space_group": "Pbam", "property": "orbital make-up of the electronic states", "method": {"name": "r²SCAN, with Löwdin's projections of the states", "program": "our DFT code", "known_error": "In our tests on 61 crystals, our DFT code and VASP agreed within 0.05 eV on a centre and 1 point on a share nine times in ten, but another choice of orbitals often changes a share by 10 to 60% of itself, and typically moves a centre by 0.1 eV, or by 0.3 for an early metal's d and 0.7 for a metal's p."}, "notes": ["Our DFT code projects the states on free atoms' orbitals, made orthogonal by Löwdin's method, and our own script averages over energy, so counts and shares are approximate.", "A shell's centre is the mean energy of the middle 80% of its filled states, over all its element's atoms, and its marks are the means around their 10% and 90% points. Its count includes its share of the bonds, so a formally empty shell has one too.", "Energies are from the Fermi level, and states are counted down to −12 eV, or −17 for Sc 3d, Sb 5s and Sb 5p. A shell may have gaps between its marks, so its centre is a mean and needn't be a level. Weight in a distant band can pull a mark far out, and the centre too.", "Densities of states are of both spins, and are converged to about 5%, except beside narrow peaks and in dips. Those at the Fermi level are averaged over about 0.1 eV, so beside a steep edge they take in its tail.", "The rest of the states lies in shells that aren't named, such as most elements' outer s, or in no orbital, as between the atoms. Most metals' empty p shells aren't projected on, so their neighbours' counts and shares take in part of that weight.", "The d shell of Sc is wide enough to take in part of the neighbours' states, so its weight in the filled states and at the Fermi level can be too high.", "These states are calculated without spin–orbit coupling, which would split Ir 5d and Sb 5p."], "values": {"filled_shells": {"Sc 3d": {"electrons_per_atom": 1.9, "centre_eV": -2.94, "lower_mark_eV": -5.7, "upper_mark_eV": -0.8}, "Ir 5d": {"electrons_per_atom": 8.0, "centre_eV": -2.93, "lower_mark_eV": -5.2, "upper_mark_eV": -1.0}, "Sb 5s": {"electrons_per_atom": 1.5, "centre_eV": -11.07, "lower_mark_eV": -12.0, "upper_mark_eV": -4.8}, "Sb 5p": {"electrons_per_atom": 3.4, "centre_eV": -5.1, "lower_mark_eV": -7.3, "upper_mark_eV": -1.4}}, "states_at_the_fermi_level_per_eV_per_atom": 0.45, "mean_states_per_eV_per_atom_in_ranges_from_the_fermi_level": {"−1.5 to 0 eV": 0.91, "−0.3 to 0 eV": 0.33, "0 to 0.3 eV": 0.43, "0 to 1.5 eV": 0.33}, "shares_at_the_fermi_level_percent": {"Ir 5d": 82, "Sc 3d": 6, "Sb 5p": 3, "the rest": 9}, "states_at_the_fermi_level_per_eV_per_atom_of_its_element": {"Sc 3d": 0.11, "Ir 5d": 0.59, "Sb 5s": 0.016, "Sb 5p": 0.11}}, "structure": {"cell": {"a": 5.568, "b": 11.067, "c": 4.091}, "sites": [["Sc", "4g", 0.1983, 0.1384, 0], ["Ir", "2b", 0, 0, 0.5], ["Ir", "4g", 0.2134, 0.3814, 0], ["Ir", "4h", 0.0422, 0.7534, 0.5], ["Sb", "2d", 0, 0.5, 0.5]], "relaxed_in": "r²SCAN", "starting_structure": "a guess, made by putting other elements into another crystal's structure, and relaxing or resizing it with learned potentials"}, "ground_state": {"method": "r²SCAN", "program": "our DFT code", "energy_above_hull_meV_per_atom": 0, "magnetic_order": "none"}, "notes_on_the_results": {"notes": ["Within 1.5 eV of the Fermi level the density of states, per eV and atom and averaged over about 0.1 eV, is highest (1.37) at −1.35 eV. Within 1.5 eV of the Fermi level it is lowest (0.11) at +0.85 eV."]}, "run_times": {"this_property": ["Our DFT code, r²SCAN single point with density of states (16 atoms, 252 k-points, 1,152-point k-mesh for the density of states): 55 s on 16 vCPUs (AMD EPYC)."]}}